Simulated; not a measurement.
{"material": "Pbcn Rh₂S₃(010) on P2₁/c As₂Se₃(010)", "family": "junctions of semiconductors and insulators", "design": {"substrate": "As2Se3", "film": "Rh2S3", "fit": 1}, "method": "One abrupt interface between two stoichiometric slabs in vacuum, at 0 K, with the film strained to the substrate. Each crystal was relaxed beforehand in r²SCAN+rVV10 in VASP. The learned potential PET-MAD ranked its faces and endings, and with D3 chose the arrangement, and but for a ferromagnet set the film's thinning and inner displacements and each slab's far face, which DFT holds as they are. r²SCAN+rVV10 in our DFT code (PAW, 480 eV, dipole correction) relaxed up to 6 Å on each side of the interface, and the same atoms of each slab alone, for up to three pairs of endings. The values are those of the pair with the highest work of separation less what its two cuts cost in the potential. Band edges are those of the unstrained bulk crystals in HSE06, plus any spin–orbit shift from r²SCAN in VASP, lined up by the atoms' potentials in each slab's middle, and followed to the interface along any field there.", "check_against_measurements": {"summary": "The valence offsets were compared with published measurements on 103 pairs, whatever face was measured, and the conduction offsets on 40, many of them derived from measured gaps. They were 0.91 and 0.93 eV off (root mean square). Half of the valence offsets were within 0.38 eV, but 19 missed by over 1 eV, and the worst by 3.9 eV. Sorted afterwards, those with a face that is said to be made neutral by a partly filled plane, or with a warning of a field, did no better than predicting no change, and those with a gap of over 6 eV were about 1.2 eV off. The work and the dipole are unchecked. About a fifth of the library was added after this comparison: most of its magnets, ordered alloys and semimetals, every crystal of over 24 atoms, and those with Pr, Nd or a noble gas.", "properties": {"valence offset": {"bar": "missed, with a mean error in a change of 0.92 eV, against a bar of 0.35 and 1.76 for predicting no change", "least_change_taken_as_resolved": "0.95 eV"}, "conduction offset": {"bar": "missed, with a mean error in a change of 0.70 eV, against a bar of 0.35 and 1.42 for predicting no change", "least_change_taken_as_resolved": "0.95 eV"}}}, "warnings": ["Nothing tests whether the two crystals would react, or whether this interface could be grown. Other faces, endings or oxygen contents can give very different values."], "caution": "Some of these results are doubtful; see the notes after them.", "substrate": {"formula": "As2Se3", "space_group": "P2_1/c", "lattice_lengths_A": [4.306, 9.982, 12.828], "face": "(010)", "cells_in_the_ending": 1, "outer_planes_before_relaxing": "Se₂, As₂Se at 1.0 Å, As₂Se at 2.2 Å, Se₂ at 3.0 Å", "hse06_gap_eV": 1.96, "spin_orbit_coupling_included": true, "bare_ionisation_energy_eV": 5.66, "bare_electron_affinity_eV": 3.69}, "film": {"formula": "Rh2S3", "space_group": "Pbcn", "lattice_lengths_A": [8.486, 5.989, 6.145], "face": "(010)", "cells_in_the_ending": 1, "outer_planes_before_relaxing": "S, S₂ at 0.4 Å, Rh₄ at 1.2 Å, S₂ at 2.1 Å", "hse06_gap_eV": 1.14, "spin_orbit_coupling_included": true, "bare_ionisation_energy_eV": 6.28, "bare_electron_affinity_eV": 5.14}, "fit": "2 cells of Rh₂S₃(010) on 2 of As₂Se₃(010), with [100] along [100], in 104.4 Å² and 260 atoms; the film is strained by +1.6% and −1.4% in the plane and +0.2% along its normal", "values": {"valence_offset_eV": 0.07, "conduction_offset_eV": -0.75, "work_of_separation_J_per_m2": 0.58, "shortest_distance_across_A": 2.45, "interface_dipole_eV": 0.69, "alignment": "between types I and II, as the two valence edges are nearly level"}, "standard_errors": {}, "definitions": {"valence_offset_eV": "The film's valence edge less the substrate's.", "conduction_offset_eV": "The film's conduction edge less the substrate's.", "work_of_separation_J_per_m2": "The energy to part the interface into two relaxed slabs, with the film still strained.", "shortest_distance_across_A": "The shortest distance between an atom of the substrate and one of the film.", "interface_dipole_eV": "How far joining raises the film's levels against the substrate's, from where a common vacuum level puts them."}, "search": ["the learned potential PET-MAD, with D3's dispersion, relaxed 32 placings, and has a work of separation of 0.53 J/m² for this one", "As₂Se₃ ends, before relaxing and in one cell of its face, in Se₂, As₂Se at 1.0 Å, As₂Se at 2.2 Å, Se₂ at 3.0 Å", "Rh₂S₃ ends, before relaxing and in one cell of its face, in S, S₂ at 0.4 Å, Rh₄ at 1.2 Å, S₂ at 2.1 Å"], "other_endings": [], "bonding": "shortest distance across 2.45 Å (Rh–Se, the film's atom first); contacts within 1.17 times their covalent radii and 0.7 Å of both atoms' shortest: Rh–Se 4.8 per nm² at 2.45–3.04 Å, S–As 1.9 per nm² at 2.51–2.57 Å, Rh–As 1.0 per nm² at 2.84 Å", "structure": {"cell_A": [[8.613, 0.0, 0.0], [-0.109, 12.122, 0.0], [0.0, 0.0, 61.44]], "symbols": "Se Se As As Se Se As As Se Se Se Se As As Se Se As As Se Se Se Se As As Se Se As As Se Se Se Se As As Se Se As As Se Se Se Se As As Se Se As As Se Se Se Se As As Se Se As As Se Se Se Se As As Se Se As As Se Se Se Se As As Se Se As As Se Se Se Se As As Se Se As As Se Se Se Se As As Se Se As As Se Se S S S Rh Rh Rh Rh S S S S S S Rh Rh Rh Rh S S S S S S Rh Rh Rh Rh S S S S S S Rh Rh Rh Rh S S S S S S Rh Rh Rh Rh S S S S S S Rh Rh Rh Rh S S S S S S Rh Rh Rh Rh S S S S S S Rh Rh Rh Rh S S S S S S Rh Rh Rh Rh S S S S S S Rh Rh Rh Rh S S S S S S Rh Rh Rh Rh S S S S S S Rh Rh Rh Rh S S S S S S Rh Rh Rh Rh S S S S S S Rh Rh Rh Rh S S S S S S Rh Rh Rh Rh S S S S S S Rh Rh Rh Rh S S S", "substrate_atoms": 100, "positions_from_the_learned_potential_A": [[2.31, 10.37, 6.95], [2.38, 4.96, 7.1], [3.85, 12.05, 7.8], [3.94, 3.3, 7.94], [0.33, 7.64, 8.0], [2.53, 1.57, 8.94], [1.75, 9.35, 9.03], [1.75, 6.02, 9.15], [0.17, 11.0, 9.86], [0.22, 4.33, 10.03], [4.12, 7.92, 11.93], [4.18, 1.18, 12.22], [2.62, 6.2, 12.78], [2.61, 2.86, 13.0], [1.81, 10.65, 13.04], [4.01, 4.59, 14.0], [0.4, 8.92, 14.05], [0.52, 0.13, 14.27], [1.97, 7.25, 14.83], [2.02, 1.86, 15.12], [2.17, 10.26, 16.92], [2.23, 4.88, 17.21], [3.68, 11.99, 17.77], [3.8, 3.2, 17.99], [0.18, 7.53, 18.04], [2.39, 1.47, 19.0], [1.59, 9.26, 19.04], [1.58, 5.93, 19.26], [0.02, 10.94, 19.82], [0.07, 4.2, 20.11], [4.12, 7.92, 21.91], [4.18, 1.18, 22.2], [2.62, 6.2, 22.76], [2.61, 2.86, 22.98], [1.81, 10.65, 23.03], [4.01, 4.59, 23.99], [0.4, 8.92, 24.03], [0.52, 0.13, 24.25], [1.97, 7.25, 24.81], [2.02, 1.86, 25.1], [2.07, 10.27, 27.01], [2.01, 4.78, 27.07], [3.54, 11.9, 27.82], [3.49, 3.14, 28.12], [-0.02, 7.72, 27.82], [1.99, 1.36, 28.71], [1.4, 9.11, 29.24], [1.36, 6.06, 28.99], [-0.03, 10.91, 30.05], [8.17, 4.69, 30.05], [6.62, 10.37, 6.95], [6.69, 4.96, 7.1], [8.16, 12.05, 7.8], [8.25, 3.3, 7.94], [4.64, 7.64, 8.0], [6.84, 1.57, 8.94], [6.05, 9.35, 9.03], [6.05, 6.02, 9.15], [4.48, 11.0, 9.86], [4.52, 4.33, 10.03], [8.43, 7.92, 11.93], [8.48, 1.18, 12.22], [6.92, 6.2, 12.78], [6.91, 2.86, 13.0], [6.11, 10.65, 13.04], [8.32, 4.59, 14.0], [4.71, 8.92, 14.05], [4.82, 0.13, 14.27], [6.28, 7.25, 14.83], [6.33, 1.86, 15.12], [6.48, 10.26, 16.92], [6.53, 4.88, 17.21], [7.99, 11.99, 17.77], [8.1, 3.2, 17.99], [4.49, 7.53, 18.04], [6.7, 1.47, 19.0], [5.9, 9.26, 19.04], [5.89, 5.93, 19.26], [4.33, 10.94, 19.82], [4.38, 4.2, 20.11], [8.43, 7.92, 21.91], [8.48, 1.18, 22.2], [6.92, 6.2, 22.76], [6.91, 2.86, 22.98], [6.11, 10.65, 23.03], [8.32, 4.59, 23.99], [4.71, 8.92, 24.03], [4.82, 0.13, 24.25], [6.28, 7.25, 24.81], [6.33, 1.86, 25.1], [6.21, 10.45, 26.82], [6.03, 4.92, 27.54], [7.75, 11.95, 27.67], [7.71, 3.3, 28.03], [4.34, 7.51, 28.49], [6.44, 1.43, 28.86], [5.86, 9.23, 29.25], [5.36, 5.76, 29.85], [4.27, 10.89, 30.04], [3.32, 4.35, 30.26], [0.26, 11.04, 54.49], [3.28, 10.19, 54.2], [5.85, 11.9, 54.2], [3.77, 0.2, 53.27], [5.47, 9.76, 53.27], [1.21, 9.41, 53.31], [7.97, 6.62, 53.31], [1.61, 7.16, 52.62], [7.57, 8.87, 52.62], [4.59, 8.01, 52.14], [4.57, 11.04, 51.6], [7.57, 11.95, 51.2], [1.57, 10.14, 51.2], [7.96, 9.71, 50.42], [1.29, 0.25, 50.42], [5.53, 6.69, 50.39], [3.66, 9.33, 50.39], [5.9, 8.91, 49.57], [3.3, 7.12, 49.57], [0.29, 8.01, 49.19], [0.26, 11.04, 48.61], [3.28, 10.15, 48.23], [5.86, 11.94, 48.24], [3.73, 0.25, 47.41], [5.51, 9.72, 47.41], [1.2, 9.32, 47.39], [7.99, 6.7, 47.39], [1.61, 7.13, 46.56], [7.58, 8.9, 46.56], [4.6, 8.01, 46.18], [4.57, 11.04, 45.62], [7.55, 11.93, 45.24], [1.58, 10.15, 45.24], [7.97, 9.73, 44.41], [1.28, 0.23, 44.41], [5.54, 6.69, 44.39], [3.65, 9.34, 44.39], [5.89, 8.91, 43.56], [3.3, 7.12, 43.56], [0.29, 8.01, 43.19], [0.26, 11.04, 42.61], [3.28, 10.15, 42.23], [5.86, 11.94, 42.23], [3.73, 0.25, 41.41], [5.51, 9.72, 41.41], [1.2, 9.32, 41.39], [7.99, 6.7, 41.39], [1.61, 7.13, 40.56], [7.58, 8.9, 40.56], [4.6, 8.01, 40.18], [4.57, 11.04, 39.62], [7.55, 11.93, 39.24], [1.58, 10.15, 39.23], [7.97, 9.73, 38.4], [1.28, 0.23, 38.41], [5.54, 6.69, 38.39], [3.65, 9.34, 38.39], [5.89, 8.91, 37.56], [3.3, 7.12, 37.56], [0.29, 8.01, 37.19], [0.26, 11.04, 36.6], [3.27, 10.15, 36.24], [5.86, 11.94, 36.24], [3.73, 0.23, 35.41], [5.51, 9.73, 35.41], [1.2, 9.33, 35.38], [7.97, 6.69, 35.39], [1.59, 7.1, 34.62], [7.61, 8.93, 34.55], [4.58, 8.02, 34.18], [4.56, 11.04, 33.67], [7.52, 11.93, 33.22], [1.59, 10.16, 33.2], [7.99, 9.71, 32.38], [1.29, 0.27, 32.49], [5.48, 6.69, 32.43], [3.68, 9.32, 32.46], [5.9, 8.83, 31.66], [3.22, 7.18, 31.66], [0.19, 7.91, 31.22], [0.31, 4.98, 54.49], [3.33, 4.13, 54.2], [5.9, 5.84, 54.2], [3.72, 6.26, 53.27], [5.52, 3.7, 53.27], [1.27, 3.35, 53.31], [8.02, 0.56, 53.31], [1.67, 1.1, 52.62], [7.63, 2.81, 52.62], [4.65, 1.95, 52.14], [4.62, 4.98, 51.6], [7.62, 5.89, 51.2], [1.62, 4.08, 51.2], [8.02, 3.65, 50.42], [1.23, 6.31, 50.42], [5.59, 0.63, 50.39], [3.71, 3.27, 50.39], [5.95, 2.85, 49.57], [3.35, 1.05, 49.57], [0.35, 1.95, 49.19], [0.32, 4.98, 48.61], [3.33, 4.09, 48.23], [5.92, 5.88, 48.24], [3.68, 6.31, 47.41], [5.57, 3.66, 47.41], [1.25, 3.26, 47.39], [8.05, 0.64, 47.39], [1.66, 1.06, 46.56], [7.64, 2.84, 46.56], [4.65, 1.95, 46.18], [4.62, 4.98, 45.62], [7.61, 5.87, 45.24], [1.64, 4.09, 45.24], [8.02, 3.67, 44.41], [1.23, 6.29, 44.41], [5.59, 0.63, 44.39], [3.71, 3.28, 44.39], [5.94, 2.85, 43.56], [3.36, 1.06, 43.56], [0.35, 1.95, 43.19], [0.32, 4.98, 42.61], [3.33, 4.09, 42.23], [5.92, 5.88, 42.23], [3.68, 6.31, 41.41], [5.57, 3.66, 41.41], [1.25, 3.26, 41.39], [8.05, 0.64, 41.39], [1.66, 1.06, 40.56], [7.64, 2.84, 40.56], [4.65, 1.95, 40.18], [4.62, 4.98, 39.62], [7.61, 5.87, 39.24], [1.64, 4.09, 39.23], [8.02, 3.67, 38.4], [1.23, 6.29, 38.41], [5.59, 0.63, 38.39], [3.71, 3.28, 38.39], [5.94, 2.85, 37.56], [3.36, 1.06, 37.56], [0.35, 1.95, 37.19], [0.32, 4.98, 36.6], [3.33, 4.09, 36.23], [5.91, 5.88, 36.23], [3.68, 6.3, 35.41], [5.57, 3.67, 35.4], [1.26, 3.27, 35.38], [8.04, 0.63, 35.39], [1.64, 1.04, 34.59], [7.66, 2.87, 34.56], [4.62, 1.97, 34.19], [4.62, 4.98, 33.63], [7.57, 5.86, 33.21], [1.64, 4.12, 33.22], [8.04, 3.61, 32.41], [1.21, 6.35, 32.53], [5.54, 0.65, 32.52], [3.72, 3.25, 32.41], [5.96, 2.76, 31.6], [3.34, 1.07, 31.65], [0.32, 1.88, 31.31]], "relaxed_positions_A": [[2.31, 10.37, 6.95], [2.38, 4.96, 7.1], [3.85, 12.05, 7.8], [3.94, 3.3, 7.94], [0.33, 7.64, 8.0], [2.53, 1.57, 8.94], [1.75, 9.35, 9.03], [1.75, 6.02, 9.15], [0.17, 11.0, 9.86], [0.22, 4.33, 10.03], [4.12, 7.92, 11.93], [4.18, 1.18, 12.22], [2.62, 6.2, 12.78], [2.61, 2.86, 13.0], [1.81, 10.65, 13.04], [4.01, 4.59, 14.0], [0.4, 8.92, 14.05], [0.52, 0.13, 14.27], [1.97, 7.25, 14.83], [2.02, 1.86, 15.12], [2.17, 10.26, 16.92], [2.23, 4.88, 17.21], [3.68, 11.99, 17.77], [3.8, 3.2, 17.99], [0.18, 7.53, 18.04], [2.39, 1.47, 19.0], [1.59, 9.26, 19.04], [1.58, 5.93, 19.26], [0.02, 10.94, 19.82], [0.07, 4.2, 20.11], [4.12, 7.92, 21.91], [4.18, 1.18, 22.2], [2.62, 6.2, 22.76], [2.61, 2.86, 22.98], [1.81, 10.65, 23.03], [4.01, 4.59, 23.99], [0.4, 8.92, 24.03], [0.52, 0.13, 24.25], [1.97, 7.25, 24.81], [2.02, 1.86, 25.1], [2.06, 10.22, 26.97], [1.96, 4.76, 27.09], [3.52, 11.87, 27.74], [3.47, 3.11, 28.09], [-0.0, 7.69, 27.81], [2.0, 1.31, 28.64], [1.41, 9.1, 29.26], [1.33, 6.05, 29.0], [-0.01, 10.91, 30.11], [8.1, 4.7, 30.12], [6.62, 10.37, 6.95], [6.69, 4.96, 7.1], [8.16, 12.05, 7.8], [8.25, 3.3, 7.94], [4.64, 7.64, 8.0], [6.84, 1.57, 8.94], [6.05, 9.35, 9.03], [6.05, 6.02, 9.15], [4.48, 11.0, 9.86], [4.52, 4.33, 10.03], [8.43, 7.92, 11.93], [8.48, 1.18, 12.22], [6.92, 6.2, 12.78], [6.91, 2.86, 13.0], [6.11, 10.65, 13.04], [8.32, 4.59, 14.0], [4.71, 8.92, 14.05], [4.82, 0.13, 14.27], [6.28, 7.25, 14.83], [6.33, 1.86, 15.12], [6.48, 10.26, 16.92], [6.53, 4.88, 17.21], [7.99, 11.99, 17.77], [8.1, 3.2, 17.99], [4.49, 7.53, 18.04], [6.7, 1.47, 19.0], [5.9, 9.26, 19.04], [5.89, 5.93, 19.26], [4.33, 10.94, 19.82], [4.38, 4.2, 20.11], [8.43, 7.92, 21.91], [8.48, 1.18, 22.2], [6.92, 6.2, 22.76], [6.91, 2.86, 22.98], [6.11, 10.65, 23.03], [8.32, 4.59, 23.99], [4.71, 8.92, 24.03], [4.82, 0.13, 24.25], [6.28, 7.25, 24.81], [6.33, 1.86, 25.1], [6.31, 10.35, 26.84], [6.05, 4.9, 27.58], [7.74, 11.98, 27.64], [7.7, 3.23, 28.13], [4.32, 7.51, 28.34], [6.4, 1.35, 28.88], [5.83, 9.23, 29.17], [5.32, 5.78, 29.77], [4.23, 10.86, 30.04], [3.3, 4.33, 30.24], [0.26, 11.03, 54.49], [3.28, 10.18, 54.2], [5.85, 11.89, 54.2], [3.77, 0.19, 53.27], [5.47, 9.75, 53.27], [1.22, 9.4, 53.31], [7.97, 6.61, 53.31], [1.61, 7.15, 52.62], [7.58, 8.86, 52.62], [4.6, 8.0, 52.14], [4.57, 11.03, 51.6], [7.57, 11.94, 51.2], [1.57, 10.13, 51.2], [7.96, 9.7, 50.42], [1.29, 0.24, 50.42], [5.54, 6.69, 50.39], [3.66, 9.32, 50.39], [5.9, 8.9, 49.57], [3.3, 7.11, 49.57], [0.29, 8.0, 49.19], [0.27, 11.03, 48.61], [3.28, 10.14, 48.23], [5.86, 11.93, 48.24], [3.74, 0.24, 47.41], [5.52, 9.71, 47.41], [1.2, 9.31, 47.39], [8.0, 6.69, 47.39], [1.61, 7.12, 46.56], [7.59, 8.89, 46.56], [4.6, 8.01, 46.18], [4.57, 11.04, 45.62], [7.56, 11.92, 45.24], [1.58, 10.15, 45.24], [7.97, 9.72, 44.41], [1.28, 0.22, 44.41], [5.54, 6.68, 44.39], [3.65, 9.33, 44.39], [5.89, 8.9, 43.56], [3.3, 7.11, 43.56], [0.29, 8.0, 43.19], [0.27, 11.03, 42.61], [3.28, 10.14, 42.23], [5.86, 11.93, 42.23], [3.74, 0.24, 41.41], [5.52, 9.71, 41.41], [1.2, 9.31, 41.39], [8.0, 6.69, 41.39], [1.61, 7.12, 40.56], [7.59, 8.89, 40.56], [4.6, 8.01, 40.18], [4.57, 11.04, 39.62], [7.56, 11.92, 39.24], [1.58, 10.15, 39.23], [7.97, 9.72, 38.4], [1.28, 0.22, 38.41], [5.54, 6.68, 38.39], [3.65, 9.33, 38.39], [5.89, 8.9, 37.56], [3.3, 7.11, 37.56], [0.29, 8.0, 37.19], [0.27, 11.03, 36.6], [3.27, 10.14, 36.23], [5.87, 11.92, 36.24], [3.75, 0.22, 35.4], [5.5, 9.72, 35.4], [1.2, 9.32, 35.36], [7.99, 6.69, 35.39], [1.59, 7.1, 34.6], [7.61, 8.92, 34.54], [4.57, 8.01, 34.17], [4.57, 11.04, 33.65], [7.55, 11.92, 33.2], [1.59, 10.16, 33.18], [7.96, 9.71, 32.37], [1.28, 0.28, 32.48], [5.47, 6.71, 32.45], [3.71, 9.33, 32.44], [5.9, 8.85, 31.65], [3.23, 7.18, 31.6], [0.19, 7.91, 31.2], [0.31, 4.97, 54.49], [3.33, 4.12, 54.2], [5.91, 5.83, 54.2], [3.72, 6.25, 53.27], [5.52, 3.69, 53.27], [1.27, 3.34, 53.31], [8.02, 0.55, 53.31], [1.67, 1.09, 52.62], [7.63, 2.8, 52.62], [4.65, 1.94, 52.14], [4.62, 4.97, 51.6], [7.62, 5.88, 51.2], [1.63, 4.07, 51.2], [8.02, 3.64, 50.42], [1.23, 6.3, 50.42], [5.59, 0.62, 50.39], [3.71, 3.26, 50.39], [5.95, 2.84, 49.57], [3.35, 1.05, 49.57], [0.35, 1.94, 49.19], [0.32, 4.97, 48.61], [3.34, 4.08, 48.23], [5.92, 5.87, 48.24], [3.68, 6.3, 47.41], [5.57, 3.65, 47.41], [1.26, 3.25, 47.39], [8.05, 0.63, 47.39], [1.67, 1.06, 46.56], [7.64, 2.83, 46.56], [4.65, 1.94, 46.18], [4.62, 4.97, 45.62], [7.61, 5.86, 45.24], [1.64, 4.08, 45.24], [8.02, 3.66, 44.41], [1.23, 6.28, 44.41], [5.6, 0.62, 44.39], [3.71, 3.27, 44.39], [5.95, 2.84, 43.56], [3.36, 1.05, 43.56], [0.35, 1.94, 43.19], [0.32, 4.97, 42.61], [3.34, 4.08, 42.23], [5.92, 5.87, 42.23], [3.68, 6.3, 41.41], [5.57, 3.65, 41.41], [1.26, 3.25, 41.39], [8.05, 0.63, 41.39], [1.67, 1.06, 40.56], [7.64, 2.83, 40.56], [4.65, 1.94, 40.18], [4.62, 4.97, 39.62], [7.61, 5.86, 39.24], [1.64, 4.08, 39.23], [8.02, 3.66, 38.4], [1.23, 6.28, 38.41], [5.6, 0.62, 38.39], [3.71, 3.27, 38.39], [5.95, 2.84, 37.56], [3.36, 1.05, 37.56], [0.35, 1.94, 37.19], [0.32, 4.97, 36.6], [3.33, 4.08, 36.23], [5.92, 5.87, 36.23], [3.68, 6.29, 35.4], [5.57, 3.67, 35.4], [1.26, 3.27, 35.36], [8.05, 0.62, 35.38], [1.65, 1.04, 34.56], [7.66, 2.85, 34.55], [4.62, 1.97, 34.18], [4.62, 4.98, 33.63], [7.57, 5.87, 33.22], [1.62, 4.13, 33.21], [8.05, 3.64, 32.41], [1.2, 6.38, 32.51], [5.52, 0.68, 32.51], [3.74, 3.26, 32.4], [5.95, 2.79, 31.57], [3.34, 1.08, 31.61], [0.36, 1.93, 31.26]], "largest_force_eV_per_A": 0.024}, "notes_on_the_results": {"warnings": ["Alone, the slab of Rh₂S₃ has states deep in its gap, as a face that isn't fully reconstructed does. Its bare levels, the dipole and the work may therefore be far from a real surface's.", "The joined cell has next to no gap in r²SCAN, so the offsets depend on how the states there are filled."]}, "run_times": ["structure search with the learned potential PET-MAD and D3 (260 atoms): 682 s on 16 vCPUs (AMD EPYC).", "r²SCAN+rVV10 potentials and edges of a bulk crystal in our DFT code, 2 runs (20 atoms): 7 s each on 16 vCPUs (AMD EPYC).", "HSE06 band edges of a bulk crystal in our DFT code (20 atoms): 35 s on 16 vCPUs (AMD EPYC).", "HSE06 band edges of a bulk crystal in our DFT code (20 atoms): 10 s on 60 vCPUs (AMD EPYC).", "r²SCAN+rVV10 relaxation of a slab in our DFT code, 3 runs (100 to 260 atoms): 131 to 1,197 s each on 16 vCPUs (AMD EPYC, Intel Xeon).", "r²SCAN+rVV10 single point of a slab in our DFT code (260 atoms): 479 s on 60 vCPUs (AMD EPYC).", "r²SCAN+rVV10 single point of a slab in our DFT code, 2 runs (100 to 160 atoms): 167 to 297 s each on 16 vCPUs (AMD EPYC, Intel Xeon)."]}